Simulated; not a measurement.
{"title": "Ordered monolayers of R–NH₂ (R = dodecyl) on bare Co(0001)", "method": "Plane-wave PAW DFT in VASP 6.6.1, at 0 K with no vibrations. rev-vdW-DF2 relaxed the structures, and r²SCAN+rVV10, optB88-vdW and BEEF-vdW are single points on those. The three vdW-DFs use VASP's recommended PAW datasets at 500 eV, and r²SCAN+rVV10 harder ones at 600 eV. The single points have real-space projectors, a dipole correction and on a metal a finer mesh of k-points than the relaxations. Smearing is Gaussian, of 0.15 eV on a metal and otherwise 0.03, and energies are extrapolated to none. At each density, rigid molecules with extended chains were packed from random starts, the learned potential PET-MAD-S with D3 relaxed and varied the best of those, and DFT relaxed the lowest few. The free molecule is the lowest of up to four conformers, with its chain extended. The face is a ferromagnet, with collinear spins.", "known_errors": "This kind of calculation missed our marks against measured monolayers, each of which was compared at its measured density, or else at the one with the lowest energy per molecule. For 33 layers the change of work function was off by 0.5 to 0.6 eV (69 to 87%, by the functional), mostly too negative, which is about as poor as guessing one value. Only 8 of those were measured from a clean face, and there rev-vdW-DF2 was off by 0.4 eV (56%). The tilts of 22 were off by 23° (109%), mostly too large. The thicknesses of 13 were off by 18%, and the densities of 18 by 19%, both mostly too small. The energies are unchecked. A second, harder search of 55 random layers found a packing over 0.1 eV lower for 3 of them, by up to 0.3 eV (16%). It moved their changes of work function, which depend strongly on the packing, by about 0.14 eV (12%) on average, and by up to 1.6 eV. Finer k-points moved 16 layers' energies by at most 0.02 eV (0.3% on average). The layer is a perfect crystal with at most three molecules in its cell, on a flat face. So small a cell can space the heads unevenly, which overstates a layer's crowding. A real layer has disordered chains, domains and pinholes, and may rebuild the face, as thiolates do on Cu, Ag and Au by binding adatoms. The search started from the stated form of the head, with acidic protons free to move, so another form may be lower. No barrier to forming the layer, or to its falling apart, was calculated. The energies leave out the entropy that a gas loses on binding, and any solvent, so they don't by themselves say which density forms. ", "face": {"name": "bare Co(0001)", "made": "The slab was cut from the bulk crystal, with 4 atomic layers. The lowest 2 are held at the bulk's places. It keeps the lattice constants of r²SCAN+rVV10, and was relaxed again in each layer's own cell."}, "molecule": {"formula": "C₁₂H₂₇N", "smiles": "NCCCCCCCCCCCC", "R": "dodecyl"}, "equation": "R–NH₂ → RNH₂*", "notation": "* marks what is on the face, and a negative energy is downhill from the clean face and the gas. A tilt is from the face's normal, and the thickness runs from the clean face's highest atom to each molecule's highest, both other than H, and is averaged over the cell's molecules. The change of work function is that of the vacuum level over the face, against that under the slab. The change of moment is the whole cell's spin less the clean slab's, and is uncertain by about 0.2 μB, a third of a thiolate's.", "layers": [{"molecules_per_nm²": 5.44, "area_per_molecule_Å²": 18.4, "molecules_in_the_cell": 2, "k_points": "5×10, and 4×7 in r²SCAN+rVV10", "energy_of_the_equation_per_molecule_eV": {"rev-vdW-DF2": -1.63, "r²SCAN+rVV10": -1.68, "optB88-vdW": -2.06, "BEEF-vdW": -1.04}, "energy_per_area_in_rev-vdW-DF2_eV_per_nm²": -8.8, "change_of_work_function_eV": {"rev-vdW-DF2": -3.24, "r²SCAN+rVV10": -3.31, "optB88-vdW": -3.23, "BEEF-vdW": -3.15}, "change_of_moment_per_molecule_μB": {"rev-vdW-DF2": -0.2, "r²SCAN+rVV10": 0.0, "optB88-vdW": -0.2, "BEEF-vdW": -0.2}, "work_function_of_the_clean_slab_eV": {"rev-vdW-DF2": 5.23, "r²SCAN+rVV10": 5.12, "optB88-vdW": 5.24, "BEEF-vdW": 5.14}, "tilt_of_each_tail_degrees": [23, 21], "thickness_Å": 16.4, "gauche_bonds_within_the_cell's_tails": 0, "each_molecule's_bonds_to_the_face_Å": ["N–Co 2.17", "N–Co 2.15"], "packings_relaxed_with_the_potential": 80, "DFT's_other_packings_above_it_eV_per_molecule": [0.01, 0.04]}, {"molecules_per_nm²": 4.76, "area_per_molecule_Å²": 21.0, "molecules_in_the_cell": 1, "k_points": "8×10, and 6×7 in r²SCAN+rVV10", "energy_of_the_equation_per_molecule_eV": {"rev-vdW-DF2": -1.7, "r²SCAN+rVV10": -1.73, "optB88-vdW": -2.12, "BEEF-vdW": -1.15}, "energy_per_area_in_rev-vdW-DF2_eV_per_nm²": -8.1, "change_of_work_function_eV": {"rev-vdW-DF2": -2.96, "r²SCAN+rVV10": -3.04, "optB88-vdW": -2.96, "BEEF-vdW": -2.88}, "change_of_moment_per_molecule_μB": {"rev-vdW-DF2": -0.3, "r²SCAN+rVV10": 0.0, "optB88-vdW": -0.3, "BEEF-vdW": -0.3}, "work_function_of_the_clean_slab_eV": {"rev-vdW-DF2": 5.23, "r²SCAN+rVV10": 5.12, "optB88-vdW": 5.24, "BEEF-vdW": 5.14}, "tilt_of_each_tail_degrees": [34], "thickness_Å": 15.1, "gauche_bonds_within_the_cell's_tails": 0, "each_molecule's_bonds_to_the_face_Å": ["N–Co 2.13"], "packings_relaxed_with_the_potential": 65, "DFT's_other_packings_above_it_eV_per_molecule": [0.01, 0.01]}, {"molecules_per_nm²": 3.81, "area_per_molecule_Å²": 26.3, "molecules_in_the_cell": 1, "k_points": "7×10, and 5×7 in r²SCAN+rVV10", "energy_of_the_equation_per_molecule_eV": {"rev-vdW-DF2": -1.73, "r²SCAN+rVV10": -1.85, "optB88-vdW": -2.14, "BEEF-vdW": -0.93}, "energy_per_area_in_rev-vdW-DF2_eV_per_nm²": -6.6, "change_of_work_function_eV": {"rev-vdW-DF2": -2.59, "r²SCAN+rVV10": -2.66, "optB88-vdW": -2.58, "BEEF-vdW": -2.52}, "change_of_moment_per_molecule_μB": {"rev-vdW-DF2": -0.2, "r²SCAN+rVV10": -0.1, "optB88-vdW": -0.2, "BEEF-vdW": -0.2}, "work_function_of_the_clean_slab_eV": {"rev-vdW-DF2": 5.22, "r²SCAN+rVV10": 5.12, "optB88-vdW": 5.23, "BEEF-vdW": 5.14}, "tilt_of_each_tail_degrees": [52], "thickness_Å": 11.5, "gauche_bonds_within_the_cell's_tails": 0, "each_molecule's_bonds_to_the_face_Å": ["N–Co 2.12"], "packings_relaxed_with_the_potential": 68, "DFT's_other_packings_above_it_eV_per_molecule": [0.02, 0.03]}], "between_the_densities": {"molecules_per_nm²_with_the_lowest_energy_per_molecule": {"rev-vdW-DF2": 3.81, "r²SCAN+rVV10": 3.81, "optB88-vdW": 3.81, "BEEF-vdW": 4.76}, "one_density_is_within_0.05_eV_of_the_lowest_in_every_method": false, "energy_of_each_added_molecule_eV": {"from 3.81 to 4.76 per nm²": {"rev-vdW-DF2": -1.6, "r²SCAN+rVV10": -1.3, "optB88-vdW": -2.0, "BEEF-vdW": -2.0}, "from 4.76 to 5.44 per nm²": {"rev-vdW-DF2": -1.1, "r²SCAN+rVV10": -1.3, "optB88-vdW": -1.7, "BEEF-vdW": -0.3}}, "note": "An added molecule's energy is a small difference between two layers, which magnifies their errors several times."}, "structure_of_one_layer": {"molecules_per_nm²": 4.76, "cell_Å": [[-4.927, 0.0, 0.0], [0.0, -4.267, 0.0], [0.0, 0.0, 42.0]], "atoms_Å": ["Co -3.69 -0.71 1.00 held", "Co -2.46 -1.42 3.00 held", "Co -3.69 -0.72 5.01", "Co -2.48 -1.42 6.95", "Co -1.23 -0.71 1.00 held", "Co 0.00 -1.42 3.00 held", "Co -1.23 -0.69 5.05", "Co 0.02 -1.42 6.94", "Co -2.46 -2.84 1.00 held", "Co -1.23 -3.56 3.00 held", "Co -2.44 -2.85 5.05", "Co -1.23 -3.56 7.12", "Co 0.00 -2.84 1.00 held", "Co -3.69 -3.56 3.00 held", "Co -0.02 -2.85 5.05", "Co -3.69 -3.56 6.94", "N -6.03 0.81 9.24", "C -7.23 1.03 10.06", "C -6.96 1.45 11.50", "C -8.25 1.78 12.25", "C -8.04 2.30 13.67", "C -9.34 2.66 14.38", "C -9.14 3.23 15.79", "C -10.45 3.59 16.49", "C -10.26 4.18 17.88", "C -11.57 4.53 18.58", "C -11.40 5.11 19.98", "C -12.73 5.45 20.65", "C -12.57 6.03 22.06", "H -5.51 -0.03 9.53", "H -5.38 1.61 9.32", "H -7.83 1.81 9.54", "H -7.84 0.11 10.01", "H -6.40 0.66 12.04", "H -6.31 2.35 11.50", "H -8.82 2.54 11.67", "H -8.90 0.88 12.28", "H -7.48 1.55 14.26", "H -7.38 3.20 13.64", "H -9.98 1.76 14.44", "H -9.90 3.39 13.77", "H -8.49 4.12 15.74", "H -8.59 2.49 16.41", "H -11.01 4.32 15.86", "H -11.09 2.69 16.55", "H -9.62 5.08 17.82", "H -9.70 3.46 18.51", "H -12.13 5.25 17.95", "H -12.21 3.63 18.63", "H -10.77 6.02 19.93", "H -10.85 4.39 20.61", "H -13.28 6.17 20.02", "H -13.36 4.54 20.69", "H -11.96 6.94 22.05", "H -13.54 6.28 22.51", "H -12.07 5.30 22.73"]}, "run_times": ["rev-vdW-DF2 relaxation of a molecule in VASP, with the learned potential PET-MAD-S choosing the steps, 2 runs (40 atoms): 335 to 375 s each on 32 vCPUs (AMD EPYC).", "single points of a molecule in VASP, in rev-vdW-DF2, optB88-vdW, BEEF-vdW (40 atoms): 439 s on 32 vCPUs (AMD EPYC).", "single points of a molecule in VASP, in r²SCAN+rVV10 (40 atoms): 391 s on 32 vCPUs (AMD EPYC).", "search over packings with the learned potential PET-MAD-S and D3 (108 atoms): 501 s on 32 vCPUs (Intel Xeon).", "rev-vdW-DF2 relaxation in VASP, with the learned potential PET-MAD-S choosing the steps, 9 runs (56 to 108 atoms): 2,747 to 13,652 s each on 32 vCPUs (AMD EPYC, Intel Xeon).", "rev-vdW-DF2 relaxation in VASP, with the learned potential PET-MAD-S choosing the steps, 7 runs (16 to 28 atoms): 1,438 to 7,945 s each on 16 vCPUs (AMD EPYC).", "single points in VASP, in rev-vdW-DF2, optB88-vdW, BEEF-vdW, with spin, 8 runs (16 to 108 atoms): 2,452 to 9,576 s each on 32 vCPUs (AMD EPYC).", "single points in VASP, in r²SCAN+rVV10, with spin, 6 runs (16 to 108 atoms): 4,333 to 16,720 s each on 32 vCPUs (AMD EPYC).", "search over packings with the learned potential PET-MAD-S and D3, 2 runs (56 to 60 atoms): 182 to 341 s each on 16 vCPUs (AMD EPYC, Intel Xeon)."]}